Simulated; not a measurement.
{"series": "Adsorption of compounds of Al on α-cristobalite SiO₂(101) with 4.9 Cl per nm², beyond DFT", "what_changes": "the ligands", "about": "These values are gathered from the members' own records, and the series may have further members that aren't given here. A pair of members is compared in the methods that have both. The methods disagree on it if two put it in opposite orders, each by more than any stated margin, and it's otherwise too close to tell if one is within that margin. Signs are counted likewise. A percentage is null where the mean size is within the margin. Agreement between methods doesn't show that they're right.", "quantities": [{"quantity": "adsorption energy, in eV", "methods_and_checks": ["Plane-wave PAW DFT, with one adsorbate in a periodic slab's cell. A learned potential proposed the poses, r²SCAN+rVV10 relaxed the best, and the other functionals took its lowest structure, which they relaxed again on metals and left as it was elsewhere, so another form may be lower in them. Each value is for the lowest structure found in which the adsorbate stays whole, counted from the clean slab and the free adsorbate, and is negative for binding. A member that reacted in every start, or in effect in its lowest structure, is missing. Reactions weren't searched for and no barrier was calculated, so a member with no remark on a lower product may be only metastable too. Members can also differ in their cell, as each one's coverage shows, and unlike surfaces in their slab's thickness and in how fully they're ended. The methods beyond DFT are single points on r²SCAN+rVV10's structures. The RPA takes the whole slab and PBEsol's orbitals, and rSE adds renormalised single excitations. A CCSD(T)-corrected value is RPA+rSE's on the slab, or failing that r²SCAN+rVV10's, plus CCSD(T)'s difference from it on a capped cluster."], "members": [{"member": "AlCl3", "note": "0.6 per nm²; Al bonded to the surface's Cl at 2.47 Å; counted from the monomer, though its vapour can be largely dimers; in r²SCAN+rVV10 its class is unchecked against measurements; in CCSD(T) its class is unchecked against measurements", "CCSD(T)-corrected": -0.58, "RPA+rSE": -0.59, "RPA": -0.45, "r²SCAN+rVV10": -0.61, "rev-vdW-DF2": -0.5, "RPBE-D3": -0.44, "HSE06-D3": -0.69, "ωB97M-V": -0.64}, {"member": "AlMe2Cl", "note": "0.6 per nm²; Al bonded to the surface's Cl at 2.63 Å; counted from the monomer, though its vapour can be largely dimers; the search also met a lower product of a reaction, at -1.35 eV in r²SCAN+rVV10; in r²SCAN+rVV10 its class is unchecked against measurements; in CCSD(T) its class is unchecked against measurements", "CCSD(T)-corrected": -0.46, "RPA+rSE": -0.47, "RPA": -0.34, "r²SCAN+rVV10": -0.49, "rev-vdW-DF2": -0.4, "RPBE-D3": -0.34, "HSE06-D3": -0.56, "ωB97M-V": -0.54}, {"member": "AlMe3", "note": "0.6 per nm²; Al partly bonded to the surface's Cl at 2.81 Å; counted from the monomer, though its vapour can be largely dimers; the search also met a lower product of a reaction, at -1.48 eV in r²SCAN+rVV10; in r²SCAN+rVV10 its class is unchecked against measurements; in CCSD(T) its class is unchecked against measurements", "CCSD(T)-corrected": -0.38, "RPA+rSE": -0.4, "RPA": -0.27, "r²SCAN+rVV10": -0.41, "rev-vdW-DF2": -0.34, "RPBE-D3": -0.31, "HSE06-D3": -0.47, "ωB97M-V": -0.46}], "agreement": {"margin": 0.05, "all methods": {"on_each_member's_sign": {"agree": 3, "disagree": 0}, "on_each_pair's_order": {"agree": 2, "disagree": 0, "too_close_to_tell": 1}}, "RPA+rSE against CCSD(T)-corrected": {"on_each_member's_sign": {"agree": 3, "disagree": 0}, "on_each_pair's_order": {"agree": 3, "disagree": 0}, "mean_difference": -0.0133, "mean_absolute_difference_as_percent_of_the_mean_size": 2.8, "mean_absolute_difference_in_changes_between_members_as_percent_of_their_mean_size": 5.0}, "RPA against CCSD(T)-corrected": {"on_each_member's_sign": {"agree": 3, "disagree": 0}, "on_each_pair's_order": {"agree": 3, "disagree": 0}, "mean_difference": 0.12, "mean_absolute_difference_as_percent_of_the_mean_size": 25.4, "mean_absolute_difference_in_changes_between_members_as_percent_of_their_mean_size": 10.0}, "r²SCAN+rVV10 against CCSD(T)-corrected": {"on_each_member's_sign": {"agree": 3, "disagree": 0}, "on_each_pair's_order": {"agree": 3, "disagree": 0}, "mean_difference": -0.03, "mean_absolute_difference_as_percent_of_the_mean_size": 6.3, "mean_absolute_difference_in_changes_between_members_as_percent_of_their_mean_size": 0.0}, "rev-vdW-DF2 against CCSD(T)-corrected": {"on_each_member's_sign": {"agree": 3, "disagree": 0}, "on_each_pair's_order": {"agree": 3, "disagree": 0}, "mean_difference": 0.06, "mean_absolute_difference_as_percent_of_the_mean_size": 12.7, "mean_absolute_difference_in_changes_between_members_as_percent_of_their_mean_size": 20.0}, "RPBE-D3 against CCSD(T)-corrected": {"on_each_member's_sign": {"agree": 3, "disagree": 0}, "on_each_pair's_order": {"agree": 2, "disagree": 0, "too_close_to_tell": 1}, "mean_difference": 0.11, "mean_absolute_difference_as_percent_of_the_mean_size": 23.2, "mean_absolute_difference_in_changes_between_members_as_percent_of_their_mean_size": 35.0}, "HSE06-D3 against CCSD(T)-corrected": {"on_each_member's_sign": {"agree": 3, "disagree": 0}, "on_each_pair's_order": {"agree": 3, "disagree": 0}, "mean_difference": -0.1, "mean_absolute_difference_as_percent_of_the_mean_size": 21.1, "mean_absolute_difference_in_changes_between_members_as_percent_of_their_mean_size": 10.0}, "ωB97M-V against CCSD(T)-corrected": {"on_each_member's_sign": {"agree": 3, "disagree": 0}, "on_each_pair's_order": {"agree": 3, "disagree": 0}, "mean_difference": -0.0733, "mean_absolute_difference_as_percent_of_the_mean_size": 15.5, "mean_absolute_difference_in_changes_between_members_as_percent_of_their_mean_size": 10.0}}}]}